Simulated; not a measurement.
{"formula": "CoZr6Br15", "space_group": "Im-3m", "property": "magnetic ground state among collinear orders", "method": {"name": "r²SCAN+rVV10", "program": "dft", "known_error": "On insulators without a U in our tests, it told rightly whether a magnet has a net moment or is an antiferromagnet in 124 of 135, missed measured ordered moments by 0.4 μB on average, and gave an order to 9 of 22 that really have none. Its competing phases and elements may have used any of our builds. Put on one zero, their energies agreed within 0.13 meV per atom in nine of ten, but about one magnetic run in fifty ended in another state."}, "notes": ["The gap of a halide in r²SCAN+rVV10 is typically 25 to 35% too narrow, by our tests."], "structure": {"cell": {"a": 10.667}, "sites": [["Co", "2a", 0, 0, 0], ["Zr", "12e", 0.2324, 0, 0], ["Br", "6b", 0, 0.5, 0.5], ["Br", "24h", 0, 0.2506, 0.2506]], "relaxed_in": "r²SCAN+rVV10", "starting_structure": "a guess, made by putting other elements into another crystal's structure, and relaxing or resizing it with learned potentials"}, "values": {"magnetic_order": "none", "kind_of_order_is_decided_in_this_method": true, "net_moment_μB_per_formula_unit": 0.0}, "ground_state": {"method": "r²SCAN+rVV10", "program": "dft", "energy_above_hull_meV_per_atom": 0}, "notes_on_the_results": {"notes": ["No lower state came from starting with parallel or opposed spins."]}}